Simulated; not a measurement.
{"material": "Fddd TiGe₂(111) on Pnma Sr₂Ge(100)", "family": "metals on semiconductors and insulators", "design": {"substrate": "Sr2Ge", "film": "TiGe2", "fit": 1}, "method": "One abrupt interface between two stoichiometric slabs in vacuum, at 0 K, with the film strained to the substrate. Indices are on the axes of each space group's standard setting. Each crystal was relaxed beforehand in r²SCAN+rVV10 in VASP. The learned potential PET-MAD ranked its faces and endings, and with D3 chose the arrangement, and but for magnetic metals and some other magnets set the film's thinning and inner displacements and each slab's far face, which DFT holds as they are. r²SCAN+rVV10 in our DFT code (PAW, 480 eV, dipole correction) relaxed up to 6 Å on each side of the interface, and the same atoms of each slab alone, for up to three pairs of endings. The values are those of the pair with the highest work of separation less the cost of its two cuts, which is the potential's less what the bare slabs gain in DFT. Band edges are those of the unstrained bulk crystals in HSE06, plus any spin–orbit shift from r²SCAN in VASP, lined up by the atoms' potentials in each slab's middle, and followed to the interface along any field there.", "check_against_measurements": {"summary": "The barriers were compared with published measurements on 249 pairs, whatever face was measured and with a pair's two barriers related by its measured gap, and were 0.45 eV off for electrons and 0.53 for holes (root mean square), with the largest misses on wide gaps. Their differences between two substrates under one metal beat predicting none, though for electrons only narrowly without the gaps of over 5 eV, but those between two metals on one substrate didn't: they were 0.44 eV off against 0.38, though 70% of those measured at 0.2 eV or more had the right sign. The works were compared with those of 62 pairs, mostly from liquid drops on ceramics or glass and then raised by 28% (the median by which the solid metals' calculated surface energies exceed their liquids' measured surface tensions), and were 0.76 J/m² too high on average, most of all on nitrides, SiC and diamond, and their differences were worse than predicting none (1.04 against 0.54 J/m²). The dipole is unchecked. Where two metals' barriers were calculated to differ by 0.65 eV or more, the measured difference was typically a third of that, so a ranking of metals is the calculation's, and may not hold in real contacts. The 25 electron barriers that were calculated at 0.6 eV or less, with 1.5 eV or more for holes, were 0.5 eV too low on average. About a fifth of the library was added after this comparison: most of its magnets, ordered alloys and semimetals, every crystal of over 24 atoms, and those with Pr, Nd or a noble gas. Eleven electron barriers with those metals, seven of them Cr's, were then 0.77 eV off, or 0.43 without Cr on BN, which was 2.2 eV too low. Three more were stopped unfinished.", "properties": {"electron barrier": {"bar": "missed, with an error in a change of substrate of 0.63 eV, against a bar of 0.40 and 1.31 for predicting no change", "least_change_taken_as_resolved": "0.65 eV"}, "hole barrier": {"bar": "missed, with an error in a change of substrate of 0.80 eV, against a bar of 0.40 and 1.71 for predicting no change", "least_change_taken_as_resolved": "0.8 eV"}}, "failed": {"a barrier's change between two metals on one substrate": "an error of 0.44 eV, against a bar of 0.40 and 0.38 for predicting no change", "work of separation": "an error in a change of 1.04 J/m², against a bar of 0.45 and 0.54 for predicting no change"}}, "known_limit": "Against measurements of liquid metals on crystals with a gap, this method's works of separation did worse than predicting no change. They are those of ideal, clean faces, and can be many times the measured ones, above all on diamond, SiC and nitrides.", "warnings": ["Nothing tests how far the two crystals would react in time, or whether this interface could be grown. Other faces, endings or oxygen contents can give very different values."], "caution": "Some of these results are doubtful; see the notes after them.", "substrate": {"formula": "Sr2Ge", "space_group": "Pnma", "lattice_lengths_A": [8.11, 5.14, 9.569], "face": "(100)", "cells_in_the_ending": 1, "outer_planes_before_relaxing": "Sr, Sr at 1.1 Å, Ge₂ at 1.9 Å, Sr at 2.7 Å", "on_the_relaxed_bare_face": "each element's outermost atom lies at a depth of 0.0 Å for Sr and 1.2 Å for Ge", "hse06_gap_eV": 0.78, "r2scan_rvv10_gap_without_spin_orbit_coupling_eV": 0.64, "spin_orbit_coupling_included": true, "bare_ionisation_energy_eV": 2.42, "bare_electron_affinity_eV": 1.63}, "film": {"formula": "TiGe2", "space_group": "Fddd", "lattice_lengths_A": [5.016, 8.589, 8.74], "face": "(111)", "cells_in_the_ending": 1, "outer_planes_before_relaxing": "Ge, Ge at 1.0 Å, Ti at 1.3 Å, Ti at 2.3 Å", "on_the_relaxed_bare_face": "each element's outermost atom lies at a depth of 0.0 Å for Ge and 1.1 Å for Ti", "note": "The lattice lengths are the unstrained crystal's, and the bare levels the strained film's.", "bare_work_function_eV": 4.46}, "fit": "4 cells of TiGe₂(111) on 2 of Sr₂Ge(100), with [10-1] along [010], in 98.4 Å² and 144 atoms; the film is strained by +2.0% and −0.6% in the plane and −0.2% along its normal", "values": {"electron_barrier_eV": 0.62, "hole_barrier_eV": 0.16, "work_of_separation_J_per_m2": 1.47, "shortest_distance_across_A": 2.39, "interface_dipole_eV": 2.21}, "standard_errors": {"electron_barrier_eV": 0.2, "hole_barrier_eV": 0.2, "interface_dipole_eV": 0.2}, "definitions": {"electron_barrier_eV": "The substrate's conduction edge less the Fermi level.", "hole_barrier_eV": "The Fermi level less the substrate's valence edge.", "work_of_separation_J_per_m2": "The energy to part the interface into two relaxed slabs, with the film still strained.", "shortest_distance_across_A": "The shortest distance between an atom of the substrate and one of the film.", "interface_dipole_eV": "How far joining raises the film's levels against the substrate's, from where a common vacuum level puts them.", "standard_errors": "Rough allowances for tied endings, a field in a slab, charge in r²SCAN's bands or a semimetal's gap on the k-mesh. They aren't statistical, and leave out the method's own error."}, "search": ["the learned potential PET-MAD, with D3's dispersion, relaxed 32 placings, and has a work of separation of 1.47 J/m² for this one", "Sr₂Ge ends, before relaxing and in one cell of its face, in Sr, Sr at 1.1 Å, Ge₂ at 1.9 Å, Sr at 2.7 Å", "TiGe₂ ends, before relaxing and in one cell of its face, in Ge, Ge at 1.0 Å, Ti at 1.3 Å, Ti at 2.3 Å"], "other_endings": [], "bonding": "shortest distance across 2.39 Å (Ge–Ge, the film's atom first); contacts within 1.17 times their covalent radii and 0.7 Å of both atoms' shortest: Ge–Ge 2.0 per nm² at 2.39–2.42 Å, Ge–Sr 15.2 per nm² at 3.01–3.62 Å, Ti–Sr 4.1 per nm² at 3.41–3.85 Å", "structure": {"cell_A": [[5.14, 0.0, 0.0], [0.0, 19.139, 0.0], [0.0, 0.0, 50.4]], "symbols": "Sr Sr Ge Ge Sr Sr Sr Sr Ge Ge Sr Sr Sr Sr Ge Ge Sr Sr Sr Sr Ge Ge Sr Sr Sr Sr Ge Ge Sr Sr Sr Sr Ge Ge Sr Sr Sr Sr Ge Ge Sr Sr Sr Sr Ge Ge Sr Sr Sr Sr Ge Ge Sr Sr Sr Sr Ge Ge Sr Sr Sr Sr Ge Ge Sr Sr Sr Sr Ge Ge Sr Sr Ge Ge Ti Ti Ge Ge Ge Ge Ti Ti Ge Ge Ge Ge Ti Ti Ge Ge Ge Ge Ti Ti Ge Ge Ge Ge Ti Ti Ge Ge Ge Ge Ti Ti Ge Ge Ge Ge Ti Ti Ge Ge Ge Ge Ti Ti Ge Ge Ge Ge Ti Ti Ge Ge Ge Ge Ti Ti Ge Ge Ge Ge Ti Ti Ge Ge Ge Ge Ti Ti Ge Ge", "substrate_atoms": 72, "positions_from_the_learned_potential_A": [[1.29, 7.73, 7.29], [1.28, 3.78, 7.78], [3.86, 5.86, 8.52], [1.29, 0.98, 9.0], [3.86, 9.0, 9.65], [3.86, 3.12, 10.63], [1.29, 6.47, 10.99], [1.28, 0.75, 12.15], [3.86, 8.6, 12.85], [1.29, 3.81, 12.91], [3.86, 5.54, 13.68], [3.86, 1.68, 14.76], [1.29, 7.89, 15.06], [1.29, 4.03, 16.14], [3.86, 5.76, 16.91], [1.29, 0.97, 16.97], [3.86, 8.82, 17.73], [3.86, 3.11, 18.81], [1.29, 6.46, 19.12], [1.29, 0.75, 20.2], [3.86, 8.6, 20.96], [1.29, 3.81, 21.02], [3.86, 5.54, 21.79], [3.86, 1.68, 22.87], [1.29, 7.89, 23.17], [1.29, 4.03, 24.25], [3.86, 5.76, 25.02], [1.29, 0.97, 25.08], [3.85, 8.79, 25.75], [3.9, 3.24, 27.1], [1.39, 6.42, 27.42], [1.33, 0.52, 28.65], [3.75, 8.57, 28.81], [1.3, 3.72, 29.21], [4.23, 6.1, 30.6], [3.8, 2.25, 30.93], [1.29, 17.3, 7.29], [1.28, 13.35, 7.78], [3.86, 15.43, 8.52], [1.29, 10.55, 9.0], [3.86, 18.57, 9.65], [3.86, 12.68, 10.63], [1.29, 16.04, 10.99], [1.28, 10.32, 12.15], [3.86, 18.16, 12.85], [1.29, 13.38, 12.91], [3.86, 15.11, 13.68], [3.86, 11.25, 14.76], [1.29, 17.46, 15.06], [1.29, 13.6, 16.14], [3.86, 15.33, 16.91], [1.29, 10.54, 16.97], [3.86, 18.39, 17.73], [3.86, 12.68, 18.81], [1.29, 16.03, 19.12], [1.29, 10.32, 20.2], [3.86, 18.16, 20.96], [1.29, 13.38, 21.02], [3.86, 15.11, 21.79], [3.86, 11.25, 22.87], [1.29, 17.46, 23.17], [1.29, 13.6, 24.25], [3.86, 15.33, 25.02], [1.29, 10.54, 25.08], [3.86, 18.45, 25.74], [3.87, 12.58, 26.94], [1.23, 15.98, 27.26], [1.18, 10.08, 28.35], [3.96, 17.81, 28.67], [1.42, 13.19, 28.86], [3.3, 15.33, 30.61], [3.47, 11.15, 30.96], [2.62, 9.61, 43.11], [0.84, 7.67, 42.44], [3.45, 7.22, 42.05], [4.79, 10.03, 41.15], [2.19, 9.41, 40.67], [4.8, 7.52, 39.84], [2.22, 6.88, 39.53], [3.52, 9.77, 38.51], [0.94, 9.15, 38.23], [3.49, 7.24, 37.27], [0.91, 6.68, 36.97], [1.93, 9.74, 35.89], [4.59, 8.93, 35.6], [2.22, 7.02, 34.83], [4.78, 6.42, 34.44], [0.86, 9.02, 33.4], [3.48, 8.63, 33.0], [1.66, 6.74, 32.4], [3.91, 4.83, 43.11], [2.13, 2.89, 42.44], [4.74, 2.44, 42.05], [0.93, 5.24, 41.15], [3.47, 4.63, 40.67], [0.94, 2.74, 39.84], [3.51, 2.1, 39.53], [4.81, 4.99, 38.51], [2.22, 4.36, 38.23], [4.75, 2.42, 37.22], [2.2, 1.84, 36.84], [3.45, 4.73, 35.97], [0.86, 4.12, 35.68], [3.39, 2.14, 34.38], [0.82, 1.66, 34.41], [2.16, 4.47, 33.49], [4.76, 4.07, 33.13], [1.13, 0.5, 32.11], [0.05, 0.04, 43.11], [3.41, 17.24, 42.44], [0.88, 16.79, 42.05], [2.22, 0.46, 41.15], [4.76, 18.98, 40.67], [2.23, 17.09, 39.84], [4.79, 16.45, 39.53], [0.95, 0.2, 38.51], [3.51, 18.72, 38.23], [0.89, 16.75, 37.22], [3.48, 16.2, 36.88], [4.66, 19.05, 35.87], [2.05, 18.38, 35.53], [4.73, 16.49, 34.46], [2.19, 15.78, 34.45], [3.42, 18.63, 33.36], [1.08, 17.09, 32.45], [4.41, 18.26, 31.01], [1.34, 14.4, 43.11], [4.7, 12.46, 42.44], [2.17, 12.01, 42.05], [3.5, 14.81, 41.15], [0.9, 14.2, 40.67], [3.51, 12.3, 39.84], [0.94, 11.67, 39.53], [2.24, 14.56, 38.51], [4.79, 13.93, 38.23], [2.23, 12.0, 37.35], [4.82, 11.45, 36.83], [0.87, 14.21, 35.99], [3.45, 13.53, 35.65], [0.77, 11.53, 33.28], [3.46, 11.12, 34.37], [4.87, 13.94, 33.46], [2.38, 13.51, 33.06], [0.68, 13.38, 31.12]], "relaxed_positions_A": [[1.29, 7.73, 7.29], [1.28, 3.78, 7.78], [3.86, 5.86, 8.52], [1.29, 0.98, 9.0], [3.86, 9.0, 9.65], [3.86, 3.12, 10.63], [1.29, 6.47, 10.99], [1.28, 0.75, 12.15], [3.86, 8.6, 12.85], [1.29, 3.81, 12.91], [3.86, 5.54, 13.68], [3.86, 1.68, 14.76], [1.29, 7.89, 15.06], [1.29, 4.03, 16.14], [3.86, 5.76, 16.91], [1.29, 0.97, 16.97], [3.86, 8.82, 17.73], [3.86, 3.11, 18.81], [1.29, 6.46, 19.12], [1.29, 0.75, 20.2], [3.86, 8.6, 20.96], [1.29, 3.81, 21.02], [3.86, 5.54, 21.79], [3.86, 1.68, 22.87], [1.29, 7.89, 23.17], [1.29, 4.03, 24.25], [3.86, 5.76, 25.02], [1.29, 0.97, 25.08], [3.86, 8.78, 25.77], [3.89, 3.22, 27.06], [1.38, 6.45, 27.43], [1.32, 0.52, 28.63], [3.77, 8.59, 28.88], [1.32, 3.74, 29.27], [4.14, 6.01, 30.56], [3.78, 2.19, 30.93], [1.29, 17.3, 7.29], [1.28, 13.35, 7.78], [3.86, 15.43, 8.52], [1.29, 10.55, 9.0], [3.86, 18.57, 9.65], [3.86, 12.68, 10.63], [1.29, 16.04, 10.99], [1.28, 10.32, 12.15], [3.86, 18.16, 12.85], [1.29, 13.38, 12.91], [3.86, 15.11, 13.68], [3.86, 11.25, 14.76], [1.29, 17.46, 15.06], [1.29, 13.6, 16.14], [3.86, 15.33, 16.91], [1.29, 10.54, 16.97], [3.86, 18.39, 17.73], [3.86, 12.68, 18.81], [1.29, 16.03, 19.12], [1.29, 10.32, 20.2], [3.86, 18.16, 20.96], [1.29, 13.38, 21.02], [3.86, 15.11, 21.79], [3.86, 11.25, 22.87], [1.29, 17.46, 23.17], [1.29, 13.6, 24.25], [3.86, 15.33, 25.02], [1.29, 10.54, 25.08], [3.87, 18.43, 25.74], [3.88, 12.62, 26.93], [1.23, 16.0, 27.28], [1.19, 10.14, 28.33], [3.95, 17.8, 28.67], [1.45, 13.22, 28.87], [3.28, 15.3, 30.63], [3.44, 11.17, 30.98], [2.59, 9.62, 43.09], [0.81, 7.68, 42.43], [3.42, 7.23, 42.03], [4.75, 10.03, 41.13], [2.15, 9.42, 40.65], [4.76, 7.53, 39.83], [2.19, 6.89, 39.52], [3.49, 9.78, 38.5], [0.9, 9.15, 38.21], [3.46, 7.26, 37.25], [0.88, 6.68, 36.94], [1.99, 9.67, 35.89], [4.61, 8.94, 35.61], [2.21, 7.0, 34.78], [4.76, 6.42, 34.42], [0.82, 8.99, 33.39], [3.45, 8.59, 32.99], [1.62, 6.72, 32.35], [3.88, 4.83, 43.09], [2.09, 2.89, 42.43], [4.7, 2.44, 42.03], [0.9, 5.25, 41.13], [3.44, 4.63, 40.65], [0.91, 2.74, 39.83], [3.47, 2.1, 39.52], [4.78, 4.99, 38.5], [2.19, 4.37, 38.21], [4.75, 2.42, 37.21], [2.21, 1.82, 36.82], [3.46, 4.68, 35.94], [0.86, 4.12, 35.67], [3.39, 2.15, 34.38], [0.81, 1.67, 34.39], [2.15, 4.45, 33.46], [4.77, 4.04, 33.08], [1.13, 0.51, 32.09], [0.02, 0.05, 43.09], [3.38, 17.25, 42.43], [0.85, 16.8, 42.03], [2.18, 0.46, 41.13], [4.72, 18.99, 40.65], [2.19, 17.09, 39.83], [4.76, 16.46, 39.52], [0.92, 0.21, 38.5], [3.47, 18.72, 38.21], [0.88, 16.76, 37.2], [3.48, 16.22, 36.84], [4.66, 19.04, 35.86], [2.02, 18.39, 35.51], [4.73, 16.49, 34.42], [2.18, 15.8, 34.46], [3.43, 18.6, 33.36], [1.15, 17.13, 32.45], [4.42, 18.21, 31.0], [1.31, 14.4, 43.09], [4.66, 12.46, 42.43], [2.13, 12.01, 42.03], [3.47, 14.82, 41.13], [0.87, 14.2, 40.65], [3.48, 12.31, 39.83], [0.9, 11.67, 39.52], [2.21, 14.56, 38.5], [4.76, 13.94, 38.21], [2.21, 12.01, 37.33], [4.82, 11.44, 36.77], [0.88, 14.2, 36.0], [3.43, 13.55, 35.66], [0.77, 11.52, 33.32], [3.47, 11.13, 34.39], [4.85, 13.91, 33.48], [2.35, 13.52, 33.07], [0.66, 13.3, 31.12]], "largest_force_eV_per_A": 0.02}, "notes_on_the_results": {"warnings": ["The Fermi level has reached r²SCAN's own valence band, whose carriers hold it back, so the barriers are less sure. The edges are read just behind the relaxed atoms.", "The joined cell has rearranged, moving an atom of Ge in TiGe₂ by 2.4 Å, and another search could end elsewhere."]}, "run_times": ["structure search with the learned potential PET-MAD and D3 (144 atoms): 359 s on 16 vCPUs (AMD EPYC).", "r²SCAN+rVV10 potentials and edges of a bulk crystal in our DFT code (12 atoms): 7 s on 16 vCPUs (AMD EPYC).", "HSE06 band edges of a bulk crystal in our DFT code (12 atoms): 15 s on 16 vCPUs (Intel Xeon).", "r²SCAN+rVV10 relaxation of a slab in our DFT code, 3 runs (72 to 144 atoms): 138 to 955 s each on 16 vCPUs (AMD EPYC).", "r²SCAN+rVV10 single point of a slab in our DFT code (144 atoms): 358 s on 60 vCPUs (Intel Xeon).", "r²SCAN+rVV10 single point of a slab in our DFT code, 2 runs (72 atoms): 74 to 105 s each on 16 vCPUs (AMD EPYC)."]}